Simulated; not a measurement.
{"series": "Selective deposition: HfCpCl₃ [trichloro(cyclopentadienyl)hafnium] on a layer of SiMe₂(NMe₂)₂ [bis(dimethylamino)dimethylsilane] on each surface", "what_changes": "the surface", "about": "These values are gathered from the members' own records, and the series may have further members that aren't given here. A pair of members is compared in the methods that have both. The methods disagree on it if two put it in opposite orders, each by more than any stated margin, and it's otherwise too close to tell if one is within that margin. Signs are counted likewise. A percentage is null where the mean size is within the margin. Agreement between methods doesn't show that they're right.", "quantities": [{"quantity": "the whole precursor's adsorption energy on the full layer, in eV", "methods_and_checks": ["Plane-wave PAW DFT on slabs in the DFT code. Learned potentials proposed the structures, r²SCAN+rVV10 converged them, and any other method is a single point on those. Energies have no zero-point terms. Each member has the fastest of its searched reactions, by transition-state theory at 250 °C and 10 Pa, so the sort can change along the series. A product can fall back until its by-product leaves, or until a further step uses it up, which is assumed to take a second. An H atom that splits off an arriving molecule on a metal is assumed not to return. The layer is one packing in a small periodic cell, on an ideal slab, and a missing molecule repeats in every cell. A real layer has a range of gaps, and boundaries and dirt, and can spread aside to make room. A co-reactant can also change it, as by hydrolysing a silane's remaining ligands. So these numbers don't say whether a real film grows. No barrier in a layer has been checked against a measurement. Forty cases on layers were searched again, from another seed and with twice the effort. In r²SCAN+rVV10, 76 bound states moved by 0.06 eV on average (5% of the binding), and three were lower by 0.2 to 0.9 eV. 126 reactions' tops moved by 0.15 eV (13% of their mean distance from the gas's level): 12 were lower by 0.2 to 1.3 eV, and 14 higher by 0.2 to 1.0. So the fastest rate at 250 °C moved over a hundredfold on 17 of 75 faces. Both searches share their potentials and their rules for sites, and can miss the same path. These are calculated steps on ideal slabs, and no forecast of whether or where a film grows, even where the methods agree. A rule that we built on such steps called 22 of 50 published cases of selective deposition rightly (44%), where always saying “no selectivity” gets 25."], "members": [{"member": "amorphous SiO₂ with 4.1 OH per nm²", "r²SCAN+rVV10": -0.77, "rev-vdW-DF2": -0.71, "optB88-vdW": -1.0, "HSE06-D3(BJ)": -0.86, "ωB97M-V": -0.87}, {"member": "bare Ru(0001)", "r²SCAN+rVV10": -0.6, "rev-vdW-DF2": -0.52, "optB88-vdW": -0.74}, {"member": "bare W(110)", "r²SCAN+rVV10": -0.57, "rev-vdW-DF2": -0.48, "optB88-vdW": -0.67}]}, {"quantity": "the energy of the fastest reaction's top on the full layer, from the reactants, in eV", "methods_and_checks": ["Plane-wave PAW DFT on slabs in the DFT code. Learned potentials proposed the structures, r²SCAN+rVV10 converged them, and any other method is a single point on those. Energies have no zero-point terms. Each member has the fastest of its searched reactions, by transition-state theory at 250 °C and 10 Pa, so the sort can change along the series. A product can fall back until its by-product leaves, or until a further step uses it up, which is assumed to take a second. An H atom that splits off an arriving molecule on a metal is assumed not to return. The layer is one packing in a small periodic cell, on an ideal slab, and a missing molecule repeats in every cell. A real layer has a range of gaps, and boundaries and dirt, and can spread aside to make room. A co-reactant can also change it, as by hydrolysing a silane's remaining ligands. So these numbers don't say whether a real film grows. No barrier in a layer has been checked against a measurement. Forty cases on layers were searched again, from another seed and with twice the effort. In r²SCAN+rVV10, 76 bound states moved by 0.06 eV on average (5% of the binding), and three were lower by 0.2 to 0.9 eV. 126 reactions' tops moved by 0.15 eV (13% of their mean distance from the gas's level): 12 were lower by 0.2 to 1.3 eV, and 14 higher by 0.2 to 1.0. So the fastest rate at 250 °C moved over a hundredfold on 17 of 75 faces. Both searches share their potentials and their rules for sites, and can miss the same path. These are calculated steps on ideal slabs, and no forecast of whether or where a film grows, even where the methods agree. A rule that we built on such steps called 22 of 50 published cases of selective deposition rightly (44%), where always saying “no selectivity” gets 25."], "members": [{"member": "amorphous SiO₂ with 4.1 OH per nm²", "note": "O–H* + HfCpCl₃ → O–Hf(C₅H₅)Cl₂* + HCl.", "r²SCAN+rVV10": 0.28, "rev-vdW-DF2": 0.47, "optB88-vdW": 0.18, "HSE06-D3(BJ)": 0.33, "ωB97M-V": 0.14}, {"member": "bare Ru(0001)", "note": "HfCpCl₃ → C₅H₄Cl₃Hf* + H*, by C–H scission. Somewhere on its path inhibitors have moved across the face, with no barrier calculated for that.", "r²SCAN+rVV10": 0.5, "rev-vdW-DF2": 0.83, "optB88-vdW": 0.81}, {"member": "bare W(110)", "note": "HfCpCl₃ → C₅H₄Cl₃Hf* + H*, by C–H scission. Somewhere on its path inhibitors have moved across the face, with no barrier calculated for that.", "r²SCAN+rVV10": 0.8, "rev-vdW-DF2": 1.0, "optB88-vdW": 0.86}]}, {"quantity": "the whole precursor's adsorption energy on the layer with one molecule missing, in eV", "methods_and_checks": ["Plane-wave PAW DFT on slabs in the DFT code. Learned potentials proposed the structures, r²SCAN+rVV10 converged them, and any other method is a single point on those. Energies have no zero-point terms. Each member has the fastest of its searched reactions, by transition-state theory at 250 °C and 10 Pa, so the sort can change along the series. A product can fall back until its by-product leaves, or until a further step uses it up, which is assumed to take a second. An H atom that splits off an arriving molecule on a metal is assumed not to return. The layer is one packing in a small periodic cell, on an ideal slab, and a missing molecule repeats in every cell. A real layer has a range of gaps, and boundaries and dirt, and can spread aside to make room. A co-reactant can also change it, as by hydrolysing a silane's remaining ligands. So these numbers don't say whether a real film grows. No barrier in a layer has been checked against a measurement. Forty cases on layers were searched again, from another seed and with twice the effort. In r²SCAN+rVV10, 76 bound states moved by 0.06 eV on average (5% of the binding), and three were lower by 0.2 to 0.9 eV. 126 reactions' tops moved by 0.15 eV (13% of their mean distance from the gas's level): 12 were lower by 0.2 to 1.3 eV, and 14 higher by 0.2 to 1.0. So the fastest rate at 250 °C moved over a hundredfold on 17 of 75 faces. Both searches share their potentials and their rules for sites, and can miss the same path. These are calculated steps on ideal slabs, and no forecast of whether or where a film grows, even where the methods agree. A rule that we built on such steps called 22 of 50 published cases of selective deposition rightly (44%), where always saying “no selectivity” gets 25."], "members": [{"member": "amorphous SiO₂ with 4.1 OH per nm²", "r²SCAN+rVV10": -0.71, "rev-vdW-DF2": -0.67, "optB88-vdW": -0.94, "HSE06-D3(BJ)": -0.85, "ωB97M-V": -0.81}, {"member": "bare Ru(0001)", "r²SCAN+rVV10": -2.49, "rev-vdW-DF2": -1.99, "optB88-vdW": -2.01}, {"member": "bare W(110)", "r²SCAN+rVV10": -2.34, "rev-vdW-DF2": -2.0, "optB88-vdW": -1.96}]}, {"quantity": "the energy of the fastest reaction's top on the layer with one molecule missing, from the reactants, in eV", "methods_and_checks": ["Plane-wave PAW DFT on slabs in the DFT code. Learned potentials proposed the structures, r²SCAN+rVV10 converged them, and any other method is a single point on those. Energies have no zero-point terms. Each member has the fastest of its searched reactions, by transition-state theory at 250 °C and 10 Pa, so the sort can change along the series. A product can fall back until its by-product leaves, or until a further step uses it up, which is assumed to take a second. An H atom that splits off an arriving molecule on a metal is assumed not to return. The layer is one packing in a small periodic cell, on an ideal slab, and a missing molecule repeats in every cell. A real layer has a range of gaps, and boundaries and dirt, and can spread aside to make room. A co-reactant can also change it, as by hydrolysing a silane's remaining ligands. So these numbers don't say whether a real film grows. No barrier in a layer has been checked against a measurement. Forty cases on layers were searched again, from another seed and with twice the effort. In r²SCAN+rVV10, 76 bound states moved by 0.06 eV on average (5% of the binding), and three were lower by 0.2 to 0.9 eV. 126 reactions' tops moved by 0.15 eV (13% of their mean distance from the gas's level): 12 were lower by 0.2 to 1.3 eV, and 14 higher by 0.2 to 1.0. So the fastest rate at 250 °C moved over a hundredfold on 17 of 75 faces. Both searches share their potentials and their rules for sites, and can miss the same path. These are calculated steps on ideal slabs, and no forecast of whether or where a film grows, even where the methods agree. A rule that we built on such steps called 22 of 50 published cases of selective deposition rightly (44%), where always saying “no selectivity” gets 25."], "members": [{"member": "amorphous SiO₂ with 4.1 OH per nm²", "note": "O–H* + HfCpCl₃ → O–Hf(C₅H₅)Cl₂* + HCl.", "r²SCAN+rVV10": -0.01, "rev-vdW-DF2": 0.08, "optB88-vdW": -0.28, "HSE06-D3(BJ)": -0.16, "ωB97M-V": -0.17}, {"member": "bare Ru(0001)", "note": "HfCpCl₃ → Hf(C₅H₅)Cl₂* + Cl*.", "r²SCAN+rVV10": -2.27, "rev-vdW-DF2": -1.79, "optB88-vdW": -1.87}, {"member": "bare W(110)", "note": "HfCpCl₃ → its products* (Hf–Cl parted). It's taken to have no barrier, which DFT didn't test."}]}]}